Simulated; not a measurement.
{"property": "segregation of a dopant, solute or vacancy to a planar fault", "host": "ZnO", "host_structure": "wurtzite", "fault": "inversion domain boundary of the type IDB* on (1 0 -1 0)", "guest": "Fe on a site of Zn, at a charge of +1", "series": ["Guests on sites of Zn at the inversion domain boundary of the type IDB* on (1 0 -1 0) in wurtzite ZnO"], "definition": "A segregation energy is that of the cell with the guest at a site, less that with it at the reference, 7.5 Å from the fault's middle. A negative one means that the fault binds the guest. The two elements change places across the boundary, and one side is shifted by c/2, so that as built no like atoms bond. The cell has a uniform background of opposite charge, and no free carriers. The record is for this charge alone, which needn't be the stable one.", "method": "r²SCAN, with plane waves and PAW, in a fixed periodic cell of 288 sites, in which the faults lie 17 Å apart and the guest 9.7 Å from its images. The learned potential PET-MAD, which knows no charge, relaxed 24 starts, with the guest or its neighbours pushed off each site. r²SCAN relaxed every atom, from each ideal site, shaken and without symmetry. The plane waves faded out smoothly about a cutoff of 540 eV, with Gaussian smearing of 0.01 eV, and energies are taken to zero width. The k-mesh was 2×2×1, shifted off Γ. The DFT code's search for lower electronic states ran on each final structure, and included magnetic ones. HSE06 and PBEsol repeated the main sites as single points on r²SCAN's structures, at 510 and 510 eV. The structures were scaled by 0.999 for PBEsol, which brings the pure host to that functional's own volume. There is no spin–orbit coupling, and no vibration or temperature. Neighbours are listed out to 2.40 Å, or to 1.22 times the nearest one's distance if that is more.", "known_errors": "No segregation energy has been checked against a measurement. Wider or longer cells moved ten guests' energies by 0.003 eV (3%) on average, and at most by 0.019. A search with about three times the starts, and harder shakes, changed one of 32 cases drawn at random by over 0.01 eV: an interstitial H, by 0.08. None of those guests had a lone pair.", "segregation_energy_on_the_site_nearest_the_fault's_middle_eV": {"r2SCAN": 0.034, "HSE06": 0.035, "PBEsol": 0.026}, "agreement": "The methods agree on the sign. They span 0.009, or 28% of their mean size.", "lowest_site_near_the_fault": {"height_ang": -1.89, "segregation_energy_eV": {"r2SCAN": -0.081, "HSE06": -0.084, "PBEsol": -0.08}}, "sites": [{"height_ang": -0.99, "segregation_energy_eV": {"r2SCAN": 0.034, "HSE06": 0.035, "PBEsol": 0.026}, "r2SCAN": {"without_the_guest": {"neighbours_ang": "2 O at 1.951, 1 O at 1.969, 1 O at 2.029", "bader_charge_e": 1.29}, "neighbours_ang": "3 O at 1.892, 1 O at 1.925", "move_off_the_site_ang": 0.03, "bader_charge_e": 1.74, "moment_muB": 4.02, "gap_on_a_mesh_that_misses_the_band_edges_eV": 1.38}}, {"height_ang": -1.89, "segregation_energy_eV": {"r2SCAN": -0.081, "HSE06": -0.084, "PBEsol": -0.08}, "r2SCAN": {"without_the_guest": {"neighbours_ang": "2 O at 1.952, 2 O at 1.980", "bader_charge_e": 1.3}, "neighbours_ang": "2 O at 1.885, 1 O at 1.903, 1 O at 1.910", "move_off_the_site_ang": 0.0, "bader_charge_e": 1.74, "moment_muB": 4.02, "gap_on_a_mesh_that_misses_the_band_edges_eV": 1.54}}, {"height_ang": -3.77, "segregation_energy_eV": {"r2SCAN": 0.024}, "r2SCAN": {"without_the_guest": {"neighbours_ang": "2 O at 1.969, 2 O at 1.976", "bader_charge_e": 1.29}, "neighbours_ang": "3 O at 1.898, 1 O at 1.903", "move_off_the_site_ang": 0.01, "bader_charge_e": 1.74, "moment_muB": 4.02, "gap_on_a_mesh_that_misses_the_band_edges_eV": 1.47}}, {"height_ang": -4.7, "segregation_energy_eV": {"r2SCAN": -0.007}, "r2SCAN": {"without_the_guest": {"neighbours_ang": "3 O at 1.970, 1 O at 1.979", "bader_charge_e": 1.29}, "neighbours_ang": "3 O at 1.899, 1 O at 1.904", "move_off_the_site_ang": 0.02, "bader_charge_e": 1.74, "moment_muB": 4.02, "gap_on_a_mesh_that_misses_the_band_edges_eV": 1.51}}, {"height_ang": -6.57, "segregation_energy_eV": {"r2SCAN": 0.005}, "r2SCAN": {"without_the_guest": {"neighbours_ang": "3 O at 1.970, 1 O at 1.978", "bader_charge_e": 1.29}, "neighbours_ang": "4 O at 1.900", "move_off_the_site_ang": 0.03, "bader_charge_e": 1.74, "moment_muB": 4.02, "gap_on_a_mesh_that_misses_the_band_edges_eV": 1.51}}, {"height_ang": -7.5, "role": "the reference", "stands_at_eV": 0.0, "r2SCAN": {"without_the_guest": {"neighbours_ang": "3 O at 1.970, 1 O at 1.979", "bader_charge_e": 1.29}, "neighbours_ang": "3 O at 1.899, 1 O at 1.902", "move_off_the_site_ang": 0.03, "bader_charge_e": 1.74, "moment_muB": 4.02, "gap_on_a_mesh_that_misses_the_band_edges_eV": 1.52}}], "clean_fault_r2SCAN": {"energy_mJ_per_m2": 167, "expansion_along_the_normal_ang": 0.059, "volume_for_each_site_ang3": 11.85}, "perfect_crystal_r2SCAN": {"space_group": "P6_3mc (186)", "unstrained_cell_to_which_the_indices_refer": {"a_ang": 3.236, "b_ang": 3.236, "c_ang": 5.212, "alpha": 90.0, "beta": 90.0, "gamma": 120.0}, "bulk_modulus_at_fixed_shape_and_sites_GPa": 150, "unstrained_gap_eV": 1.26}, "structures_r2SCAN": {"about": "The atoms are those nearest the guest, in Å from it, with z along the fault's normal.", "cell_ang": [[9.707, 0.0, 0.0], [0.0, 10.423, 0.0], [0.0, 0.0, 33.743]], "at_a_height_of_-0.99_ang": ["Fe 0.000 0.000 0.000", "O 0.001 0.113 1.888", "O -1.564 0.593 -0.886", "O 1.563 0.593 -0.886", "O 0.001 -1.925 -0.023", "Zn 0.001 -1.980 1.996", "O 0.000 3.177 0.025", "Zn -1.621 2.626 -0.904", "Zn 1.622 2.626 -0.904", "Zn -1.645 -2.632 -0.929", "Zn 1.646 -2.632 -0.930", "Zn -1.619 -0.024 -2.830", "Zn 1.619 -0.024 -2.830", "Zn 3.259 0.027 -0.011", "Zn -3.260 0.027 -0.011", "Zn -1.641 0.696 2.889", "Zn 1.642 0.696 2.890"], "at_the_reference": ["Fe 0.000 0.000 0.000", "O 0.000 0.606 -1.798", "O 1.561 0.605 0.898", "O -1.561 0.605 0.898", "O 0.000 -1.902 -0.003", "O 0.000 3.211 -0.005", "Zn 1.640 -2.623 0.943", "Zn -1.640 -2.624 0.943", "Zn 1.626 2.635 0.938", "Zn -1.625 2.635 0.938", "Zn 0.000 -2.623 -1.903", "Zn 0.000 2.636 -1.888", "Zn -3.260 -0.004 -0.009", "Zn 3.261 -0.003 -0.009", "Zn 1.642 0.001 -2.824", "Zn -1.642 0.001 -2.824", "Zn -1.619 0.004 2.841", "Zn 1.619 0.004 2.841"]}, "run_times": ["r²SCAN relaxation of the perfect crystal, in the DFT code (4 atoms): 13 s on 8 vCPUs (AMD EPYC).", "a search of a boundary's structures on the learned potential PET-MAD (48 atoms): 48 s on 16 vCPUs (Intel Xeon).", "r²SCAN relaxation of a fault, with single points of it and of the perfect crystal, in the DFT code (48 atoms): 242 s on 16 vCPUs (AMD EPYC).", "a search of a guest's sites and forms on the learned potential PET-MAD (288 atoms): 167 s on 16 vCPUs (AMD EPYC).", "r²SCAN runs of the wide cell without a guest, in the DFT code, 2 runs (288 atoms): 35 to 182 s each on 16 vCPUs (AMD EPYC, Intel Xeon).", "r²SCAN relaxation and single point of a guest at one site, in the DFT code, 6 runs (288 atoms): 1,908 to 3,457 s each on 16 vCPUs (AMD EPYC, Intel Xeon).", "HSE06 single points on r²SCAN's structures, in the DFT code (288 atoms): 215 s on one H100.", "PBEsol search for the perfect crystal's volume, in the DFT code (4 atoms): 4 s on 8 vCPUs (AMD EPYC).", "PBEsol single points on r²SCAN's structures, in the DFT code, 3 runs (288 atoms): 1,510 to 2,377 s each on 16 vCPUs (Intel Xeon)."]}